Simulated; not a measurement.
{"series": "Knocking atoms off aminated monoclinic HfO₂(001), with 3.8 bridging NH₂ and 3.8 bridging OH per nm², then modified (added HCl: 6 in the cell, or 5.7 per nm²), along the normal", "what_changes": "the kicked atoms", "about": "These values are gathered from the members' own records, and the series may have further members that aren't given here. A pair of members is compared in the methods that have both. The methods disagree on it if two put it in opposite orders, each by more than any stated margin, and it's otherwise too close to tell if one is within that margin. Signs are counted likewise. A percentage is null where the mean size is within the margin. Agreement between methods doesn't show that they're right.", "quantities": [{"quantity": "the frozen removal energy, in eV", "methods_and_checks": ["In VASP, on few k-points. The energy to take the kicked atoms far away with every atom frozen, theirs and the slab's, as single points on the r²SCAN structure. The slab and the free atoms are each neutral, and each the lowest that a few starting spins led to. The other methods start from r²SCAN's electronic states, and only rVV10 has long-range dispersion. Nothing relaxes, so it's more than a desorption energy. It can't be measured."], "members": [{"member": "Cl from atom 94, with 0 bonds to the rest", "note": "Its own record lists doubts.", "r²SCAN": 5.27, "r²SCAN+rVV10": 5.33, "PBEsol": 5.31, "RPBE": 4.89, "HSE06": 5.28}, {"member": "NH₄ from atom 65, with 0 bonds to the rest", "note": "Its own record lists doubts.", "r²SCAN": 5.59, "r²SCAN+rVV10": 5.75, "PBEsol": 5.43, "RPBE": 4.75, "HSE06": 5.66}], "agreement": {"margin": 0.1, "all methods": {"on_each_member's_sign": {"agree": 2, "disagree": 0}, "on_each_pair's_order": {"agree": 0, "disagree": 1}}, "r²SCAN+rVV10 against r²SCAN": {"on_each_member's_sign": {"agree": 2, "disagree": 0}, "on_each_pair's_order": {"agree": 1, "disagree": 0}, "mean_difference": 0.11, "mean_absolute_difference_as_percent_of_the_mean_size": 2.0, "mean_absolute_difference_in_changes_between_members_as_percent_of_their_mean_size": 31.2}, "PBEsol against r²SCAN": {"on_each_member's_sign": {"agree": 2, "disagree": 0}, "on_each_pair's_order": {"agree": 1, "disagree": 0}, "mean_difference": -0.06, "mean_absolute_difference_as_percent_of_the_mean_size": 1.8, "mean_absolute_difference_in_changes_between_members_as_percent_of_their_mean_size": 62.5}, "RPBE against r²SCAN": {"on_each_member's_sign": {"agree": 2, "disagree": 0}, "on_each_pair's_order": {"agree": 0, "disagree": 1}, "mean_difference": -0.61, "mean_absolute_difference_as_percent_of_the_mean_size": 11.2, "mean_absolute_difference_in_changes_between_members_as_percent_of_their_mean_size": 143.7}, "HSE06 against r²SCAN": {"on_each_member's_sign": {"agree": 2, "disagree": 0}, "on_each_pair's_order": {"agree": 1, "disagree": 0}, "mean_difference": 0.04, "mean_absolute_difference_as_percent_of_the_mean_size": 0.7, "mean_absolute_difference_in_changes_between_members_as_percent_of_their_mean_size": 18.7}}}]}